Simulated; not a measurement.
{"material": "amorphous Si₇₀Al₁₈Y₁₂ oxide", "family": "silicate, aluminate and oxynitride glasses", "design": {"Al": 18, "Mg": 0, "Sr": 0, "La": 0, "Y": 12, "Sc": 0, "Ta": 0, "Ti": 0, "nitrogen": 0}, "nominal_atomic_percent": {"Si": 24.56, "Al": 6.32, "Y": 4.21, "O": 64.91}, "method": "One small cell of this glass, which a learned potential quenched from the melt. r²SCAN in the DFT code relaxed the atoms without spin, in a cell whose volume the potential had set, and HSE06 was run on the result. A gap lies between a cell's highest filled and lowest empty levels at Γ, so tail and defect states count. The formation energy is from the elements' crystals and O₂ and N₂ molecules, with no correction. The quench is many orders of magnitude faster than any real melt's, and the glass has no hydrogen or pores, so a deposited film may be denser or lighter. This composition may crystallise or unmix when it is really melted.", "check_against_measurements": "None of these values has been checked against measurements.", "atoms_in_the_cell": {"Al": 5, "O": 50, "Si": 19, "Y": 3}, "shows_crystalline_order": false, "formation_energy_ev_per_atom": -3.035, "r2scan_gap_ev": 5.191, "hse06_gap_ev": 6.308, "relaxation": {"converged": true, "steps": 7, "energy_change_ev": -0.095, "largest_force_left_ev_per_angstrom": 0.043}, "structure_from_the_learned_potential": {"cubic_cell_side_angstrom": 10.349, "positions_angstrom": {"Al": [[6.474, 8.235, 7.324], [1.352, 2.815, 0.582], [6.37, 2.909, 8.624], [6.708, 6.003, 1.861], [3.904, 6.95, 2.246]], "O": [[9.064, 0.597, 0.878], [3.712, 0.101, 1.806], [9.643, 9.989, 6.149], [5.046, 9.202, 7.334], [2.835, 3.849, 4.448], [2.122, 9.966, 3.508], [7.769, 6.243, 0.512], [4.338, 8.6, 9.734], [4.107, 5.395, 2.916], [0.12, 7.343, 2.645], [6.733, 4.546, 9.024], [9.345, 4.98, 3.185], [5.201, 6.674, 0.943], [8.759, 3.121, 7.157], [6.24, 2.751, 6.836], [9.589, 0.644, 8.643], [7.743, 1.241, 5.405], [6.867, 0.813, 2.274], [7.431, 1.951, 9.675], [9.227, 0.133, 3.503], [4.805, 2.321, 9.352], [2.683, 8.159, 7.741], [9.051, 6.965, 4.849], [1.167, 6.085, 8.292], [1.119, 5.888, 4.523], [2.141, 2.759, 9.318], [4.246, 8.285, 3.273], [7.556, 3.697, 4.734], [3.838, 6.134, 8.926], [6.694, 7.056, 6.076], [6.905, 4.296, 2.248], [1.021, 3.903, 6.287], [4.352, 2.776, 2.788], [6.891, 6.915, 3.31], [1.243, 9.231, 1.1], [3.167, 0.34, 8.662], [0.128, 7.104, 0.096], [2.94, 5.742, 6.417], [10.026, 2.806, 10.121], [2.455, 6.981, 1.342], [7.759, 9.233, 7.859], [7.494, 9.072, 4.791], [3.462, 2.385, 7.014], [8.972, 6.018, 8.562], [4.51, 0.396, 4.465], [8.843, 2.538, 2.664], [2.167, 3.926, 1.683], [10.218, 8.43, 8.164], [1.366, 1.408, 1.519], [6.334, 7.078, 8.859]], "Si": [[1.013, 7.642, 1.334], [3.298, 4.025, 2.831], [1.989, 0.032, 1.922], [7.498, 5.889, 9.345], [1.951, 4.847, 5.433], [2.702, 6.538, 7.806], [8.463, 0.985, 2.336], [7.469, 7.434, 4.706], [8.991, 1.511, 9.897], [4.886, 7.086, 9.739], [8.142, 3.883, 3.204], [8.559, 10.259, 4.965], [7.698, 2.728, 6.046], [9.276, 9.684, 7.713], [10.266, 7.016, 8.88], [10.075, 6.292, 3.797], [3.372, 1.975, 8.546], [3.778, 9.793, 3.44], [3.786, 9.245, 8.307]], "Y": [[0.141, 3.843, 8.118], [4.557, 2.345, 5.233], [5.321, 1.671, 1.24]]}}, "structure_relaxed_by_dft": {"cubic_cell_side_angstrom": 10.349, "positions_angstrom": {"Al": [[6.472, 8.245, 7.296], [1.355, 2.811, 0.564], [6.386, 2.903, 8.609], [6.72, 6.003, 1.879], [3.894, 6.915, 2.277]], "O": [[9.061, 0.619, 0.921], [3.76, 0.014, 1.815], [9.641, 10.011, 6.179], [5.039, 9.215, 7.312], [2.82, 3.856, 4.432], [2.116, 9.902, 3.462], [7.768, 6.246, 0.517], [4.321, 8.604, 9.722], [4.147, 5.344, 2.885], [0.07, 7.399, 2.637], [6.777, 4.54, 9.008], [9.351, 5.015, 3.172], [5.19, 6.677, 0.942], [8.73, 3.086, 7.198], [6.227, 2.742, 6.815], [9.574, 0.643, 8.675], [7.75, 1.256, 5.401], [6.871, 0.88, 2.33], [7.427, 1.939, 9.684], [9.209, 0.118, 3.522], [4.805, 2.343, 9.338], [2.679, 8.179, 7.721], [9.065, 6.975, 4.867], [1.153, 6.096, 8.271], [1.155, 5.925, 4.451], [2.138, 2.781, 9.282], [4.234, 8.221, 3.341], [7.609, 3.733, 4.76], [3.821, 6.155, 8.907], [6.702, 7.028, 6.086], [6.929, 4.304, 2.267], [0.947, 3.966, 6.23], [4.322, 2.732, 2.783], [6.915, 6.924, 3.322], [1.253, 9.218, 1.036], [3.179, 0.36, 8.668], [0.142, 7.061, 0.101], [2.912, 5.753, 6.404], [10.025, 2.81, 10.124], [2.428, 6.962, 1.407], [7.763, 9.217, 7.874], [7.484, 9.071, 4.858], [3.451, 2.385, 6.99], [8.963, 6.05, 8.558], [4.477, 0.344, 4.499], [8.877, 2.553, 2.705], [2.156, 3.934, 1.663], [10.227, 8.454, 8.201], [1.493, 1.385, 1.459], [6.321, 7.077, 8.862]], "Si": [[0.998, 7.645, 1.343], [3.292, 3.998, 2.807], [2.032, 10.336, 1.886], [7.497, 5.903, 9.349], [1.932, 4.869, 5.397], [2.688, 6.56, 7.784], [8.472, 1.013, 2.381], [7.484, 7.434, 4.733], [8.985, 1.513, 9.929], [4.874, 7.092, 9.741], [8.168, 3.906, 3.218], [8.559, 10.26, 4.99], [7.694, 2.737, 6.047], [9.272, 9.692, 7.735], [10.266, 7.027, 8.887], [10.077, 6.324, 3.788], [3.377, 1.999, 8.524], [3.769, 9.734, 3.463], [3.787, 9.259, 8.294]], "Y": [[0.111, 3.855, 8.08], [4.538, 2.309, 5.194], [5.308, 1.612, 1.229]]}}, "run_times": ["a learned potential's quench at 7 K/ps in LAMMPS, 4 melts to a run, 4 runs (399 atoms): 3,795 to 3,845 s each on 4 vCPUs (AMD EPYC).", "a learned potential's quench of 6 small cells in LAMMPS (80 atoms): 238 s on 4 vCPUs (AMD EPYC).", "r²SCAN relaxation, 6 runs (77 to 82 atoms): 35 to 85 s each on 16 vCPUs (AMD EPYC, Intel Xeon).", "r²SCAN single point, 6 runs (77 to 82 atoms): 7 to 32 s each on 16 vCPUs (AMD EPYC, Intel Xeon).", "HSE06 single point, 6 runs (77 to 82 atoms): 24 to 56 s each on 16 vCPUs (AMD EPYC)."]}